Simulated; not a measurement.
{"material": "Pm-3m NiAl(110) on F-43m GaSb(110)", "family": "metals on semiconductors and insulators", "design": {"substrate": "GaSb", "film": "NiAl", "fit": 1}, "method": "One abrupt interface between two stoichiometric slabs in vacuum, at 0 K, with the film strained to the substrate. Indices are on the axes of each space group's standard setting. Each crystal was relaxed beforehand in r²SCAN+rVV10 in VASP. The learned potential PET-MAD ranked its faces and endings, and with D3 chose the arrangement, and but for magnetic metals and some other magnets set the film's thinning and inner displacements and each slab's far face, which DFT holds as they are. r²SCAN+rVV10 in our DFT code (PAW, 480 eV, dipole correction) relaxed up to 6 Å on each side of the interface, and the same atoms of each slab alone, for up to three pairs of endings. The values are those of the pair with the highest work of separation less the cost of its two cuts, which is the potential's less what the bare slabs gain in DFT. Band edges are those of the unstrained bulk crystals in HSE06, plus any spin–orbit shift from r²SCAN in VASP, lined up by the atoms' potentials in each slab's middle, and followed to the interface along any field there.", "check_against_measurements": {"summary": "The barriers were compared with published measurements on 249 pairs, whatever face was measured and with a pair's two barriers related by its measured gap, and were 0.45 eV off for electrons and 0.53 for holes (root mean square), with the largest misses on wide gaps. Their differences between two substrates under one metal beat predicting none, though for electrons only narrowly without the gaps of over 5 eV, but those between two metals on one substrate didn't: they were 0.44 eV off against 0.38, though 70% of those measured at 0.2 eV or more had the right sign. The works were compared with those of 62 pairs, mostly from liquid drops on ceramics or glass and then raised by 28% (the median by which the solid metals' calculated surface energies exceed their liquids' measured surface tensions), and were 0.76 J/m² too high on average, most of all on nitrides, SiC and diamond, and their differences were worse than predicting none (1.04 against 0.54 J/m²). The dipole is unchecked. Where two metals' barriers were calculated to differ by 0.65 eV or more, the measured difference was typically a third of that, so a ranking of metals is the calculation's, and may not hold in real contacts. The 25 electron barriers that were calculated at 0.6 eV or less, with 1.5 eV or more for holes, were 0.5 eV too low on average. About a fifth of the library was added after this comparison: most of its magnets, ordered alloys and semimetals, every crystal of over 24 atoms, and those with Pr, Nd or a noble gas. Eleven electron barriers with those metals, seven of them Cr's, were then 0.77 eV off, or 0.43 without Cr on BN, which was 2.2 eV too low. Three more were stopped unfinished.", "properties": {"electron barrier": {"bar": "missed, with an error in a change of substrate of 0.63 eV, against a bar of 0.40 and 1.31 for predicting no change", "least_change_taken_as_resolved": "0.65 eV"}, "hole barrier": {"bar": "missed, with an error in a change of substrate of 0.80 eV, against a bar of 0.40 and 1.71 for predicting no change", "least_change_taken_as_resolved": "0.8 eV"}}, "failed": {"a barrier's change between two metals on one substrate": "an error of 0.44 eV, against a bar of 0.40 and 0.38 for predicting no change", "work of separation": "an error in a change of 1.04 J/m², against a bar of 0.45 and 0.54 for predicting no change"}}, "known_limit": "Against measurements of liquid metals on crystals with a gap, this method's works of separation did worse than predicting no change. They are those of ideal, clean faces, and can be many times the measured ones, above all on diamond, SiC and nitrides. Our DFT code often warns that a k-mesh, which is shifted off Γ, lacks the crystal's symmetry. For 107 bulk crystals with that warning, the HSE06 gaps were within 0.1 eV of VASP's. Its effect on the slabs is untested.", "warnings": ["Nothing tests how far the two crystals would react in time, or whether this interface could be grown. Other faces, endings or oxygen contents can give very different values."], "substrate": {"formula": "GaSb", "space_group": "F-43m", "lattice_lengths_A": [6.11, 6.11, 6.11], "face": "(110)", "cells_in_the_ending": 1, "outer_planes_before_relaxing": "GaSb, GaSb at 2.2 Å", "on_the_relaxed_bare_face": "each element's outermost atom lies at a depth of 0.0 Å for Sb and 0.8 Å for Ga", "hse06_gap_eV": 0.61, "r2scan_rvv10_gap_without_spin_orbit_coupling_eV": 0.49, "spin_orbit_coupling_included": true, "bare_ionisation_energy_eV": 4.56, "bare_electron_affinity_eV": 3.95}, "film": {"formula": "NiAl", "space_group": "Pm-3m", "lattice_lengths_A": [2.857, 2.857, 2.857], "face": "(110)", "cells_in_the_ending": 1, "outer_planes_before_relaxing": "NiAl, NiAl at 2.0 Å", "on_the_relaxed_bare_face": "each element's outermost atom lies at a depth of 0.0 Å for Al and 0.2 Å for Ni", "note": "The lattice lengths are the unstrained crystal's, and the bare levels the strained film's.", "bare_work_function_eV": 4.9}, "fit": "9 cells of NiAl(110) on 4 of GaSb(110), with [2-21] along [1-10], in 105.6 Å² and 196 atoms; the film is strained by +0.8% and +0.8% in the plane and −0.2% along its normal", "values": {"electron_barrier_eV": 0.36, "hole_barrier_eV": 0.26, "work_of_separation_J_per_m2": 1.39, "shortest_distance_across_A": 2.38, "interface_dipole_eV": 0.6}, "standard_errors": {}, "definitions": {"electron_barrier_eV": "The substrate's conduction edge less the Fermi level.", "hole_barrier_eV": "The Fermi level less the substrate's valence edge.", "work_of_separation_J_per_m2": "The energy to part the interface into two relaxed slabs, with the film still strained.", "shortest_distance_across_A": "The shortest distance between an atom of the substrate and one of the film.", "interface_dipole_eV": "How far joining raises the film's levels against the substrate's, from where a common vacuum level puts them."}, "search": ["the learned potential PET-MAD, with D3's dispersion, relaxed 32 placings, and has a work of separation of 1.38 J/m² for this one", "GaSb ends, before relaxing and in one cell of its face, in GaSb, GaSb at 2.2 Å", "NiAl ends, before relaxing and in one cell of its face, in NiAl, NiAl at 2.0 Å"], "other_endings": [], "bonding": "shortest distance across 2.38 Å (Ni–Ga, the film's atom first); contacts within 1.17 times their covalent radii and 0.7 Å of both atoms' shortest: Ni–Ga 4.7 per nm² at 2.38–2.57 Å, Al–Ga 4.7 per nm² at 2.58–2.82 Å, Ni–Sb 5.7 per nm² at 2.60–2.96 Å, Al–Sb 5.7 per nm² at 2.72–3.02 Å", "structure": {"cell_A": [[8.64, 0.0, 0.0], [0.0, 12.219, 0.0], [0.0, 0.0, 48.0]], "symbols": "Ga Sb Ga Sb Ga Sb Ga Sb Ga Sb Ga Sb Ga Sb Ga Sb Ga Sb Ga Sb Ga Sb Ga Sb Ga Sb Ga Sb Ga Sb Ga Sb Ga Sb Ga Sb Ga Sb Ga Sb Ga Sb Ga Sb Ga Sb Ga Sb Ga Sb Ga Sb Ga Sb Ga Sb Ga Sb Ga Sb Ga Sb Ga Sb Ga Sb Ga Sb Ga Sb Ga Sb Ga Sb Ga Sb Ga Sb Ga Sb Ga Sb Ga Sb Ga Sb Ga Sb Ni Al Ni Al Ni Al Ni Al Ni Al Ni Al Ni Al Ni Al Ni Al Ni Al Ni Al Ni Al Ni Al Ni Al Ni Al Ni Al Ni Al Ni Al Ni Al Ni Al Ni Al Ni Al Ni Al Ni Al Ni Al Ni Al Ni Al Ni Al Ni Al Ni Al Ni Al Ni Al Ni Al Ni Al Ni Al Ni Al Ni Al Ni Al Ni Al Ni Al Ni Al Ni Al Ni Al Ni Al Ni Al Ni Al Ni Al Ni Al Ni Al Ni Al Ni Al Ni Al Ni Al Ni Al", "substrate_atoms": 88, "positions_from_the_learned_potential_A": [[4.31, 0.46, 7.7], [2.15, 1.74, 6.92], [2.16, 3.03, 9.26], [4.32, 4.57, 9.38], [0.0, 0.01, 11.53], [2.16, 1.55, 11.49], [2.16, 3.05, 13.67], [0.0, 4.58, 13.67], [0.0, 0.0, 15.83], [2.16, 1.53, 15.83], [2.16, 3.05, 17.99], [0.0, 4.58, 17.99], [0.0, 0.0, 20.15], [2.16, 1.53, 20.15], [2.16, 3.05, 22.31], [0.0, 4.58, 22.31], [8.64, 12.2, 24.48], [2.13, 1.52, 24.47], [2.05, 3.06, 26.62], [0.0, 4.7, 26.74], [0.0, 11.75, 29.0], [1.93, 1.55, 28.84], [4.31, 6.57, 7.7], [2.15, 7.85, 6.92], [2.16, 9.14, 9.26], [4.32, 10.68, 9.38], [0.0, 6.12, 11.53], [2.16, 7.66, 11.49], [2.16, 9.16, 13.67], [0.0, 10.69, 13.67], [0.0, 6.11, 15.83], [2.16, 7.64, 15.83], [2.16, 9.16, 17.99], [0.0, 10.69, 17.99], [0.0, 6.11, 20.15], [2.16, 7.64, 20.15], [2.16, 9.16, 22.31], [0.0, 10.69, 22.31], [8.63, 6.09, 24.49], [2.16, 7.6, 24.44], [2.22, 9.22, 26.49], [0.01, 10.62, 26.64], [0.14, 6.41, 28.82], [2.52, 7.74, 28.68], [8.63, 0.46, 7.7], [6.47, 1.74, 6.92], [6.48, 3.03, 9.26], [0.0, 4.57, 9.38], [4.32, 0.01, 11.53], [6.48, 1.55, 11.49], [6.48, 3.05, 13.67], [4.32, 4.58, 13.67], [4.32, 0.0, 15.83], [6.48, 1.53, 15.83], [6.48, 3.05, 17.99], [4.32, 4.58, 17.99], [4.32, 0.0, 20.15], [6.48, 1.53, 20.15], [6.48, 3.05, 22.31], [4.32, 4.58, 22.31], [4.34, 0.06, 24.44], [6.52, 1.55, 24.48], [6.56, 3.08, 26.64], [4.31, 4.43, 26.57], [4.29, 12.07, 28.91], [6.48, 1.42, 28.68], [8.63, 6.57, 7.7], [6.47, 7.85, 6.92], [6.48, 9.14, 9.26], [0.0, 10.68, 9.38], [4.32, 6.12, 11.53], [6.48, 7.66, 11.49], [6.48, 9.16, 13.67], [4.32, 10.69, 13.67], [4.32, 6.11, 15.83], [6.48, 7.64, 15.83], [6.48, 9.16, 17.99], [4.32, 10.69, 17.99], [4.32, 6.11, 20.15], [6.48, 7.64, 20.15], [6.48, 9.16, 22.31], [4.32, 10.69, 22.31], [4.31, 6.08, 24.48], [6.46, 7.62, 24.46], [6.43, 9.21, 26.56], [4.31, 10.77, 26.59], [4.25, 5.72, 28.81], [6.36, 7.58, 28.67], [6.61, 10.61, 40.95], [5.17, 0.43, 41.08], [4.69, 11.29, 38.98], [7.09, 11.97, 39.04], [6.61, 10.61, 37.02], [5.17, 0.43, 37.02], [4.68, 11.28, 35.02], [7.08, 11.96, 35.01], [6.56, 10.59, 33.01], [5.18, 0.43, 33.05], [4.64, 11.26, 31.11], [7.0, 11.97, 31.06], [7.57, 1.11, 40.95], [6.13, 3.14, 41.08], [5.65, 1.78, 38.98], [8.05, 2.46, 39.04], [7.57, 1.1, 37.02], [6.13, 3.14, 37.02], [5.65, 1.79, 35.03], [8.06, 2.46, 35.02], [7.59, 1.12, 33.0], [6.16, 3.16, 33.05], [5.68, 1.86, 31.09], [8.06, 2.48, 30.97], [2.77, 11.97, 40.95], [1.33, 1.79, 41.08], [0.85, 0.43, 38.98], [3.25, 1.11, 39.04], [2.77, 11.97, 37.02], [1.33, 1.78, 37.02], [0.85, 0.43, 35.02], [3.25, 1.11, 35.02], [2.75, 11.95, 33.04], [1.36, 1.79, 33.03], [0.87, 0.42, 31.1], [3.33, 1.09, 31.11], [8.53, 3.82, 40.95], [7.09, 5.86, 41.08], [6.61, 4.5, 38.98], [0.37, 5.18, 39.04], [8.53, 3.82, 37.02], [7.09, 5.86, 37.02], [6.62, 4.51, 35.03], [0.38, 5.19, 35.01], [8.57, 3.81, 33.03], [7.1, 5.86, 33.01], [6.61, 4.47, 31.13], [0.39, 5.08, 31.0], [3.73, 2.46, 40.95], [2.29, 4.5, 41.08], [1.81, 3.14, 38.98], [4.21, 3.82, 39.04], [3.73, 2.46, 37.02], [2.29, 4.5, 37.02], [1.81, 3.16, 35.01], [4.21, 3.82, 35.03], [3.78, 2.49, 33.01], [2.31, 4.51, 32.95], [1.82, 3.06, 31.0], [4.23, 3.84, 30.96], [0.85, 6.54, 40.95], [8.05, 8.57, 41.08], [7.57, 7.21, 38.98], [1.33, 7.89, 39.04], [0.84, 6.54, 37.02], [8.05, 8.57, 37.02], [7.56, 7.22, 35.01], [1.31, 7.88, 35.01], [0.83, 6.54, 32.95], [8.01, 8.59, 32.95], [7.59, 7.15, 30.95], [1.23, 7.99, 31.04], [4.69, 5.18, 40.95], [3.25, 7.22, 41.08], [2.77, 5.86, 38.98], [5.17, 6.54, 39.04], [4.69, 5.18, 37.02], [3.25, 7.21, 37.02], [2.77, 5.85, 35.0], [5.17, 6.55, 35.02], [4.69, 5.17, 33.07], [3.22, 7.2, 32.98], [2.82, 5.83, 30.92], [5.19, 6.51, 31.11], [1.81, 9.25, 40.95], [0.37, 11.29, 41.08], [8.53, 9.93, 38.98], [2.29, 10.61, 39.04], [1.8, 9.25, 37.02], [0.37, 11.29, 37.02], [8.51, 9.91, 35.0], [2.28, 10.6, 35.03], [1.77, 9.26, 33.04], [0.35, 11.29, 33.04], [8.52, 10.09, 31.02], [2.29, 10.61, 31.0], [5.65, 7.89, 40.95], [4.21, 9.93, 41.08], [3.73, 8.57, 38.98], [6.13, 9.25, 39.04], [5.65, 7.89, 37.02], [4.21, 9.93, 37.02], [3.71, 8.56, 35.02], [6.11, 9.24, 35.02], [5.63, 7.91, 32.98], [4.17, 9.89, 33.02], [3.63, 8.56, 31.02], [6.09, 9.29, 30.91]], "relaxed_positions_A": [[4.31, 0.46, 7.7], [2.15, 1.74, 6.92], [2.16, 3.03, 9.26], [4.32, 4.57, 9.38], [0.0, 0.01, 11.53], [2.16, 1.55, 11.49], [2.16, 3.05, 13.67], [0.0, 4.58, 13.67], [0.0, 0.0, 15.83], [2.16, 1.53, 15.83], [2.16, 3.05, 17.99], [0.0, 4.58, 17.99], [0.0, 0.0, 20.15], [2.16, 1.53, 20.15], [2.16, 3.05, 22.31], [0.0, 4.58, 22.31], [8.63, 12.19, 24.49], [2.12, 1.52, 24.47], [2.06, 3.07, 26.61], [0.02, 4.72, 26.73], [0.03, 11.7, 29.02], [1.9, 1.54, 28.82], [4.31, 6.57, 7.7], [2.15, 7.85, 6.92], [2.16, 9.14, 9.26], [4.32, 10.68, 9.38], [0.0, 6.12, 11.53], [2.16, 7.66, 11.49], [2.16, 9.16, 13.67], [0.0, 10.69, 13.67], [0.0, 6.11, 15.83], [2.16, 7.64, 15.83], [2.16, 9.16, 17.99], [0.0, 10.69, 17.99], [0.0, 6.11, 20.15], [2.16, 7.64, 20.15], [2.16, 9.16, 22.31], [0.0, 10.69, 22.31], [8.63, 6.11, 24.48], [2.17, 7.6, 24.43], [2.2, 9.22, 26.48], [-0.01, 10.62, 26.64], [0.1, 6.43, 28.8], [2.49, 7.74, 28.66], [8.63, 0.46, 7.7], [6.47, 1.74, 6.92], [6.48, 3.03, 9.26], [0.0, 4.57, 9.38], [4.32, 0.01, 11.53], [6.48, 1.55, 11.49], [6.48, 3.05, 13.67], [4.32, 4.58, 13.67], [4.32, 0.0, 15.83], [6.48, 1.53, 15.83], [6.48, 3.05, 17.99], [4.32, 4.58, 17.99], [4.32, 0.0, 20.15], [6.48, 1.53, 20.15], [6.48, 3.05, 22.31], [4.32, 4.58, 22.31], [4.33, 0.07, 24.44], [6.52, 1.55, 24.47], [6.6, 3.08, 26.63], [4.33, 4.41, 26.57], [4.27, 12.1, 28.9], [6.49, 1.39, 28.65], [8.63, 6.57, 7.7], [6.47, 7.85, 6.92], [6.48, 9.14, 9.26], [0.0, 10.68, 9.38], [4.32, 6.12, 11.53], [6.48, 7.66, 11.49], [6.48, 9.16, 13.67], [4.32, 10.69, 13.67], [4.32, 6.11, 15.83], [6.48, 7.64, 15.83], [6.48, 9.16, 17.99], [4.32, 10.69, 17.99], [4.32, 6.11, 20.15], [6.48, 7.64, 20.15], [6.48, 9.16, 22.31], [4.32, 10.69, 22.31], [4.32, 6.08, 24.49], [6.46, 7.63, 24.47], [6.4, 9.23, 26.57], [4.29, 10.79, 26.6], [4.17, 5.7, 28.82], [6.31, 7.56, 28.64], [6.61, 10.61, 40.97], [5.17, 0.43, 41.1], [4.69, 11.29, 39.01], [7.09, 11.97, 39.06], [6.61, 10.61, 37.05], [5.17, 0.43, 37.04], [4.68, 11.28, 35.03], [7.09, 11.96, 35.02], [6.56, 10.57, 32.98], [5.18, 0.44, 33.05], [4.65, 11.27, 31.1], [7.0, 11.97, 31.06], [7.57, 1.11, 40.97], [6.13, 3.15, 41.1], [5.65, 1.79, 39.01], [8.05, 2.47, 39.06], [7.57, 1.11, 37.05], [6.13, 3.14, 37.04], [5.65, 1.78, 35.05], [8.06, 2.46, 35.04], [7.6, 1.13, 32.99], [6.16, 3.15, 33.07], [5.69, 1.86, 31.08], [8.07, 2.48, 30.98], [2.77, 11.97, 40.97], [1.33, 1.79, 41.1], [0.85, 0.43, 39.01], [3.25, 1.11, 39.06], [2.77, 11.97, 37.05], [1.33, 1.79, 37.04], [0.85, 0.43, 35.04], [3.25, 1.12, 35.03], [2.76, 11.95, 33.02], [1.36, 1.8, 33.05], [0.87, 0.41, 31.12], [3.32, 1.09, 31.11], [8.53, 3.82, 40.97], [7.09, 5.86, 41.1], [6.61, 4.5, 39.01], [0.37, 5.18, 39.06], [8.53, 3.82, 37.05], [7.09, 5.86, 37.04], [6.62, 4.52, 35.05], [0.38, 5.19, 35.02], [8.57, 3.81, 33.01], [7.12, 5.87, 33.02], [6.63, 4.46, 31.17], [0.4, 5.09, 30.99], [3.73, 2.47, 40.97], [2.29, 4.5, 41.1], [1.81, 3.14, 39.01], [4.21, 3.82, 39.06], [3.73, 2.46, 37.05], [2.29, 4.5, 37.04], [1.81, 3.17, 35.03], [4.21, 3.82, 35.04], [3.78, 2.52, 32.98], [2.32, 4.51, 32.95], [1.82, 3.04, 30.98], [4.23, 3.85, 30.95], [0.85, 6.54, 40.97], [8.05, 8.58, 41.1], [7.57, 7.22, 39.01], [1.33, 7.9, 39.06], [0.85, 6.54, 37.05], [8.05, 8.57, 37.04], [7.58, 7.22, 35.04], [1.33, 7.89, 35.02], [0.85, 6.53, 32.97], [8.0, 8.57, 32.96], [7.57, 7.15, 30.94], [1.22, 7.97, 31.06], [4.69, 5.18, 40.97], [3.25, 7.22, 41.1], [2.77, 5.86, 39.01], [5.17, 6.54, 39.06], [4.69, 5.18, 37.05], [3.25, 7.22, 37.04], [2.78, 5.86, 35.03], [5.18, 6.55, 35.03], [4.72, 5.16, 33.07], [3.23, 7.2, 33.0], [2.83, 5.88, 30.93], [5.19, 6.5, 31.12], [1.81, 9.25, 40.97], [0.37, 11.29, 41.1], [8.53, 9.93, 39.01], [2.29, 10.61, 39.06], [1.81, 9.25, 37.05], [0.37, 11.29, 37.04], [8.52, 9.9, 35.02], [2.28, 10.6, 35.04], [1.76, 9.26, 33.02], [0.34, 11.29, 33.06], [8.53, 10.1, 31.02], [2.3, 10.6, 31.01], [5.65, 7.9, 40.97], [4.21, 9.93, 41.1], [3.73, 8.57, 39.01], [6.13, 9.25, 39.06], [5.65, 7.9, 37.05], [4.21, 9.93, 37.04], [3.73, 8.56, 35.04], [6.12, 9.25, 35.03], [5.63, 7.91, 32.99], [4.17, 9.89, 33.02], [3.61, 8.54, 31.02], [6.08, 9.27, 30.91]], "largest_force_eV_per_A": 0.015}, "run_times": ["structure search with the learned potential PET-MAD and D3 (196 atoms): 238 s on 16 vCPUs (AMD EPYC).", "r²SCAN+rVV10 potentials and edges of a bulk crystal in our DFT code (2 atoms): 4 s on 16 vCPUs (AMD EPYC).", "HSE06 band edges of a bulk crystal in our DFT code (2 atoms): 8 s on 16 vCPUs (AMD EPYC).", "r²SCAN+rVV10 relaxation of a slab in our DFT code, 3 runs (88 to 196 atoms): 73 to 950 s each on 16 vCPUs (AMD EPYC, Intel Xeon).", "r²SCAN+rVV10 single point of a slab in our DFT code (196 atoms): 434 s on 60 vCPUs (AMD EPYC).", "r²SCAN+rVV10 single point of a slab in our DFT code, 2 runs (88 to 108 atoms): 154 to 168 s each on 16 vCPUs (AMD EPYC)."]}